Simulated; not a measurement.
{"series": "Thermal ALD from Mo(CO)6 and SiH2Cl2", "what_changes": "the film or its face", "about": "These values are gathered from the members' own records, and the series may have further members that aren't given here. A pair of members is compared in the methods that have both. The methods disagree on it if two put it in opposite orders, each by more than any stated margin, and it's otherwise too close to tell if one is within that margin. Signs are counted likewise. A percentage is null where the mean size is within the margin. Agreement between methods doesn't show that they're right.", "quantities": [{"quantity": "the lowest temperature at which the precursor by itself goes on depositing its metal, or a carbide, nitride, oxide or phosphide of it, in K", "methods_and_checks": ["Our own mean-field simulations of thermal ALD on one face of the film, every 25 °C from 50 to 650 °C, with rate constants from plane-wave DFT: rev-vdW-DF2's structures and vibrations, and each functional's single points. Doses are 10 Pa of the precursor for 2 s and 100 Pa of each co-reactant for 10 s. optB88-vdW is close kin to rev-vdW-DF2, and RPBE has no dispersion, which can give a molecule a false barrier to landing. The model has only the film's own surface and buries free carbon only where a quantity says so, so it can miss the decomposition that ends a real window. It assumes that by-products never return, so that an uphill cycle can run, that a dose of Si or B limits itself, and that just one layer of a compound film can react in a cycle, and mixes freely. It also assumes that H and a co-reactant's own species don't crowd the precursor's, though in DFT's layers they do. Many windows rest on that, so a note gives rev-vdW-DF2's value with shared crowding where it differs. Each cycle has its own list of steps, whose choice can change a carbon-bearing precursor's growth hundreds of times, and decide whether there is any. A full layer can jam, since a step's products need their whole size in it, which can give a false lack of growth. Growth can be very sensitive to those sizes: making one residue 7% smaller cut one cycle's a hundredfold, and giving fragments that differ only in H their own sizes, in place of one, moved some onsets by over 200 K, in several functionals alike. Growth counts as the film's where it's near its composition, the precursor doesn't go on depositing with its residues, and no one foreign solid stays favoured, with over one atom a nm² of its foreign elements on the face, through all the doses (in unlimited growth, the precursor's) of the last cycle, or of most of the last ones where they swing. One usually is after some dose, so a real film may be impure. Growth doesn't count as self-limited where a longer dose of the precursor, or of a co-reactant with Al or Zn, was found to raise the deposit steeply, to several layers. All four functionals put every checked deposition from a halide, a carbonyl or RuO4 too far uphill, by about half of its enthalpy's mean size, so a lack of growth, or etching, may be false even where they agree. This model missed our pass mark against published processes (70% of each outcome right, and temperatures within 50 K, better than guessing their median and 75% in order). So did an earlier version, whose cases guided its changes. It ran at its own doses, on flat faces, and is fitted to no case, but wasn't built blind to any. Growth counted, self-limited or not, at any temperature that the paper tried, unless one foreign solid stayed favoured. The figures are rev-vdW-DF2's. Its new cases are too few for a pass. Of 6 processes that grew the metal, it grew it in 3, but all of those are just old cases with one more dose. In 6 that grew an oxide or a nitride, it grew no metal, but nothing else either. For 7 precursors, its temperatures of decomposition were a mean 219 K from the published ones (42% of the absolute temperature; +162 K with its sign), or 120 K (23%; +40 K) if their carbon can become graphite, against 85 K for guessing their median. Many of the published ones are only upper bounds, and one is disputed. On the old cases, which are no test of the changes, it grew the metal in 19 of the 24 that did (RPBE in 4, and rev-vdW-DF2 in 2 if every adsorbate crowds every other), and wrongly in 3 of the 11 that didn't. It was off by 78 K (16%; +58 K) in 18 lowest reported temperatures of growth, against 47 K for guessing, and by 267 K (50%; +255 K) in 8 of decomposition, or 126 K (24%; +37 K) with graphite, against 86 K. Temperatures outside 50 to 650 °C count as those ends, and without graphite 9 of the 15 precursors didn't decompose below 650 °C. Most of the processes that grew the metal burn the ligands of Ru, Rh or Ir, and none confirms the model's growth from a chloride, or of a silicide or an aluminide. The model also missed our pass mark on published processes for Co, Cu, Ni, Pt, W and four nitrides, with no silicide or aluminide among them. They were listed beforehand, but the model was then changed after runs on closely related cycles, and a few weren't calculated. In rev-vdW-DF2 it grew the metal in 13 of 15 that did (7 if every adsorbate crowds every other, and 4 in RPBE), though two of those were only a Cu precursor's own decomposition. The count stayed at 13 until more of nitrogen's steps were added, which made it 14, but that came after these results had been seen, so the gain is no test. It grew the metal in just 2 of 12 more that had been set aside as poorer tests. It grew a conducting nitride in 2 of 10 that did, and only from 450 °C. Of 28 that gave an oxide, another nitride or nothing, it wrongly grew the conductor in 11 (4 with that crowding), and nothing in 14. With O₂ or O₃ as the only co-reactant, all 12 processes of Co, Cu, Ni and W really gave oxides, but it gave the metal in 7. It was off by a mean 122 K (23% of the absolute temperature; +89 K with its sign) in 11 lowest reported temperatures of growth, most of all on the nitrides, against 79 K for guessing their median. In 11 temperatures of decomposition, many only bounds and none on Cu or Ni, it was off by 264 K (51%; +264 K), or 135 K (26%; +84 K) with graphite, against 66 K. Those figures count as 650 °C the 2 that didn't grow below that, and the 7 that didn't decompose (1 with graphite)."], "members": [{"member": "Mo₃Si(110)", "note": "No temperature can be given in rev-vdW-DF2, r²SCAN+rVV10 and RPBE. Any metal from the precursor by itself grows at this compound face's rates, though it would soon cover the face, so such growth may be false. The precursor's carbon has no sink in the model's main runs, so any that stays shuts the face, and limits the growth by assumption. A lack of deposition by the precursor alone, or a window's upper end, is therefore no sign that it's stable. In the other limit, if its carbon can also become graphite with no barrier, which may be too easy, the precursor alone still stops up to 650 °C in rev-vdW-DF2. Other residues, or fragments that don't reach bare C, can still shut the face, so that is no sign of stability either.", "optB88-vdW": 873.0}, {"member": "Mo₅Si₃(110)", "note": "No temperature can be given in RPBE. Any metal from the precursor by itself grows at this compound face's rates, though it would soon cover the face, so such growth may be false. The precursor's carbon has no sink in the model's main runs, so any that stays shuts the face, and limits the growth by assumption. A lack of deposition by the precursor alone, or a window's upper end, is therefore no sign that it's stable. In the other limit, if its carbon can also become graphite with no barrier, which may be too easy, the precursor alone first goes on depositing at 450 °C in rev-vdW-DF2. Only bare C atoms and chains become graphite, so any other fragments can jam the face, and delay that by over 100 K.", "rev-vdW-DF2": 723.0, "r²SCAN+rVV10": 648.0}]}, {"quantity": "the lowest temperature at which the precursor by itself goes on depositing if its carbon can also become graphite with no barrier, in K", "methods_and_checks": ["Our own mean-field simulations of thermal ALD on one face of the film, every 25 °C from 50 to 650 °C, with rate constants from plane-wave DFT: rev-vdW-DF2's structures and vibrations, and each functional's single points. Doses are 10 Pa of the precursor for 2 s and 100 Pa of each co-reactant for 10 s. optB88-vdW is close kin to rev-vdW-DF2, and RPBE has no dispersion, which can give a molecule a false barrier to landing. The model has only the film's own surface and buries free carbon only where a quantity says so, so it can miss the decomposition that ends a real window. It assumes that by-products never return, so that an uphill cycle can run, that a dose of Si or B limits itself, and that just one layer of a compound film can react in a cycle, and mixes freely. It also assumes that H and a co-reactant's own species don't crowd the precursor's, though in DFT's layers they do. Many windows rest on that, so a note gives rev-vdW-DF2's value with shared crowding where it differs. Each cycle has its own list of steps, whose choice can change a carbon-bearing precursor's growth hundreds of times, and decide whether there is any. A full layer can jam, since a step's products need their whole size in it, which can give a false lack of growth. Growth can be very sensitive to those sizes: making one residue 7% smaller cut one cycle's a hundredfold, and giving fragments that differ only in H their own sizes, in place of one, moved some onsets by over 200 K, in several functionals alike. Growth counts as the film's where it's near its composition, the precursor doesn't go on depositing with its residues, and no one foreign solid stays favoured, with over one atom a nm² of its foreign elements on the face, through all the doses (in unlimited growth, the precursor's) of the last cycle, or of most of the last ones where they swing. One usually is after some dose, so a real film may be impure. Growth doesn't count as self-limited where a longer dose of the precursor, or of a co-reactant with Al or Zn, was found to raise the deposit steeply, to several layers. All four functionals put every checked deposition from a halide, a carbonyl or RuO4 too far uphill, by about half of its enthalpy's mean size, so a lack of growth, or etching, may be false even where they agree. This model missed our pass mark against published processes (70% of each outcome right, and temperatures within 50 K, better than guessing their median and 75% in order). So did an earlier version, whose cases guided its changes. It ran at its own doses, on flat faces, and is fitted to no case, but wasn't built blind to any. Growth counted, self-limited or not, at any temperature that the paper tried, unless one foreign solid stayed favoured. The figures are rev-vdW-DF2's. Its new cases are too few for a pass. Of 6 processes that grew the metal, it grew it in 3, but all of those are just old cases with one more dose. In 6 that grew an oxide or a nitride, it grew no metal, but nothing else either. For 7 precursors, its temperatures of decomposition were a mean 219 K from the published ones (42% of the absolute temperature; +162 K with its sign), or 120 K (23%; +40 K) if their carbon can become graphite, against 85 K for guessing their median. Many of the published ones are only upper bounds, and one is disputed. On the old cases, which are no test of the changes, it grew the metal in 19 of the 24 that did (RPBE in 4, and rev-vdW-DF2 in 2 if every adsorbate crowds every other), and wrongly in 3 of the 11 that didn't. It was off by 78 K (16%; +58 K) in 18 lowest reported temperatures of growth, against 47 K for guessing, and by 267 K (50%; +255 K) in 8 of decomposition, or 126 K (24%; +37 K) with graphite, against 86 K. Temperatures outside 50 to 650 °C count as those ends, and without graphite 9 of the 15 precursors didn't decompose below 650 °C. Most of the processes that grew the metal burn the ligands of Ru, Rh or Ir, and none confirms the model's growth from a chloride, or of a silicide or an aluminide. The model also missed our pass mark on published processes for Co, Cu, Ni, Pt, W and four nitrides, with no silicide or aluminide among them. They were listed beforehand, but the model was then changed after runs on closely related cycles, and a few weren't calculated. In rev-vdW-DF2 it grew the metal in 13 of 15 that did (7 if every adsorbate crowds every other, and 4 in RPBE), though two of those were only a Cu precursor's own decomposition. The count stayed at 13 until more of nitrogen's steps were added, which made it 14, but that came after these results had been seen, so the gain is no test. It grew the metal in just 2 of 12 more that had been set aside as poorer tests. It grew a conducting nitride in 2 of 10 that did, and only from 450 °C. Of 28 that gave an oxide, another nitride or nothing, it wrongly grew the conductor in 11 (4 with that crowding), and nothing in 14. With O₂ or O₃ as the only co-reactant, all 12 processes of Co, Cu, Ni and W really gave oxides, but it gave the metal in 7. It was off by a mean 122 K (23% of the absolute temperature; +89 K with its sign) in 11 lowest reported temperatures of growth, most of all on the nitrides, against 79 K for guessing their median. In 11 temperatures of decomposition, many only bounds and none on Cu or Ni, it was off by 264 K (51%; +264 K), or 135 K (26%; +84 K) with graphite, against 66 K. Those figures count as 650 °C the 2 that didn't grow below that, and the 7 that didn't decompose (1 with graphite)."], "members": [{"member": "Mo₃Si(110)", "note": "No temperature can be given in rev-vdW-DF2, r²SCAN+rVV10 and RPBE. Any metal from the precursor by itself grows at this compound face's rates, though it would soon cover the face, so such growth may be false. The precursor's carbon has no sink in the model's main runs, so any that stays shuts the face, and limits the growth by assumption. A lack of deposition by the precursor alone, or a window's upper end, is therefore no sign that it's stable. In the other limit, if its carbon can also become graphite with no barrier, which may be too easy, the precursor alone still stops up to 650 °C in rev-vdW-DF2. Other residues, or fragments that don't reach bare C, can still shut the face, so that is no sign of stability either.", "optB88-vdW": 873.0}, {"member": "Mo₅Si₃(110)", "note": "No temperature can be given in RPBE. Any metal from the precursor by itself grows at this compound face's rates, though it would soon cover the face, so such growth may be false. The precursor's carbon has no sink in the model's main runs, so any that stays shuts the face, and limits the growth by assumption. A lack of deposition by the precursor alone, or a window's upper end, is therefore no sign that it's stable. In the other limit, if its carbon can also become graphite with no barrier, which may be too easy, the precursor alone first goes on depositing at 450 °C in rev-vdW-DF2. Only bare C atoms and chains become graphite, so any other fragments can jam the face, and delay that by over 100 K.", "rev-vdW-DF2": 723.0, "r²SCAN+rVV10": 648.0}]}, {"quantity": "the width of the film's window of self-limited growth up to 400 °C, in K (25 for each temperature in it)", "methods_and_checks": ["Our own mean-field simulations of thermal ALD on one face of the film, every 25 °C from 50 to 650 °C, with rate constants from plane-wave DFT: rev-vdW-DF2's structures and vibrations, and each functional's single points. Doses are 10 Pa of the precursor for 2 s and 100 Pa of each co-reactant for 10 s. optB88-vdW is close kin to rev-vdW-DF2, and RPBE has no dispersion, which can give a molecule a false barrier to landing. The model has only the film's own surface and buries free carbon only where a quantity says so, so it can miss the decomposition that ends a real window. It assumes that by-products never return, so that an uphill cycle can run, that a dose of Si or B limits itself, and that just one layer of a compound film can react in a cycle, and mixes freely. It also assumes that H and a co-reactant's own species don't crowd the precursor's, though in DFT's layers they do. Many windows rest on that, so a note gives rev-vdW-DF2's value with shared crowding where it differs. Each cycle has its own list of steps, whose choice can change a carbon-bearing precursor's growth hundreds of times, and decide whether there is any. A full layer can jam, since a step's products need their whole size in it, which can give a false lack of growth. Growth can be very sensitive to those sizes: making one residue 7% smaller cut one cycle's a hundredfold, and giving fragments that differ only in H their own sizes, in place of one, moved some onsets by over 200 K, in several functionals alike. Growth counts as the film's where it's near its composition, the precursor doesn't go on depositing with its residues, and no one foreign solid stays favoured, with over one atom a nm² of its foreign elements on the face, through all the doses (in unlimited growth, the precursor's) of the last cycle, or of most of the last ones where they swing. One usually is after some dose, so a real film may be impure. Growth doesn't count as self-limited where a longer dose of the precursor, or of a co-reactant with Al or Zn, was found to raise the deposit steeply, to several layers. All four functionals put every checked deposition from a halide, a carbonyl or RuO4 too far uphill, by about half of its enthalpy's mean size, so a lack of growth, or etching, may be false even where they agree. This model missed our pass mark against published processes (70% of each outcome right, and temperatures within 50 K, better than guessing their median and 75% in order). So did an earlier version, whose cases guided its changes. It ran at its own doses, on flat faces, and is fitted to no case, but wasn't built blind to any. Growth counted, self-limited or not, at any temperature that the paper tried, unless one foreign solid stayed favoured. The figures are rev-vdW-DF2's. Its new cases are too few for a pass. Of 6 processes that grew the metal, it grew it in 3, but all of those are just old cases with one more dose. In 6 that grew an oxide or a nitride, it grew no metal, but nothing else either. For 7 precursors, its temperatures of decomposition were a mean 219 K from the published ones (42% of the absolute temperature; +162 K with its sign), or 120 K (23%; +40 K) if their carbon can become graphite, against 85 K for guessing their median. Many of the published ones are only upper bounds, and one is disputed. On the old cases, which are no test of the changes, it grew the metal in 19 of the 24 that did (RPBE in 4, and rev-vdW-DF2 in 2 if every adsorbate crowds every other), and wrongly in 3 of the 11 that didn't. It was off by 78 K (16%; +58 K) in 18 lowest reported temperatures of growth, against 47 K for guessing, and by 267 K (50%; +255 K) in 8 of decomposition, or 126 K (24%; +37 K) with graphite, against 86 K. Temperatures outside 50 to 650 °C count as those ends, and without graphite 9 of the 15 precursors didn't decompose below 650 °C. Most of the processes that grew the metal burn the ligands of Ru, Rh or Ir, and none confirms the model's growth from a chloride, or of a silicide or an aluminide. The model also missed our pass mark on published processes for Co, Cu, Ni, Pt, W and four nitrides, with no silicide or aluminide among them. They were listed beforehand, but the model was then changed after runs on closely related cycles, and a few weren't calculated. In rev-vdW-DF2 it grew the metal in 13 of 15 that did (7 if every adsorbate crowds every other, and 4 in RPBE), though two of those were only a Cu precursor's own decomposition. The count stayed at 13 until more of nitrogen's steps were added, which made it 14, but that came after these results had been seen, so the gain is no test. It grew the metal in just 2 of 12 more that had been set aside as poorer tests. It grew a conducting nitride in 2 of 10 that did, and only from 450 °C. Of 28 that gave an oxide, another nitride or nothing, it wrongly grew the conductor in 11 (4 with that crowding), and nothing in 14. With O₂ or O₃ as the only co-reactant, all 12 processes of Co, Cu, Ni and W really gave oxides, but it gave the metal in 7. It was off by a mean 122 K (23% of the absolute temperature; +89 K with its sign) in 11 lowest reported temperatures of growth, most of all on the nitrides, against 79 K for guessing their median. In 11 temperatures of decomposition, many only bounds and none on Cu or Ni, it was off by 264 K (51%; +264 K), or 135 K (26%; +84 K) with graphite, against 66 K. Those figures count as 650 °C the 2 that didn't grow below that, and the 7 that didn't decompose (1 with graphite)."], "members": [{"member": "Mo₃Si(110)", "note": "Any metal from the precursor by itself grows at this compound face's rates, though it would soon cover the face, so such growth may be false. The precursor's carbon has no sink in the model's main runs, so any that stays shuts the face, and limits the growth by assumption. A lack of deposition by the precursor alone, or a window's upper end, is therefore no sign that it's stable. In the other limit, if its carbon can also become graphite with no barrier, which may be too easy, the precursor alone still stops up to 650 °C in rev-vdW-DF2. Other residues, or fragments that don't reach bare C, can still shut the face, so that is no sign of stability either. ", "rev-vdW-DF2": 0.0, "r²SCAN+rVV10": 0.0, "optB88-vdW": 0.0, "RPBE": 0.0}, {"member": "Mo₅Si₃(110)", "note": "Any metal from the precursor by itself grows at this compound face's rates, though it would soon cover the face, so such growth may be false. The precursor's carbon has no sink in the model's main runs, so any that stays shuts the face, and limits the growth by assumption. A lack of deposition by the precursor alone, or a window's upper end, is therefore no sign that it's stable. In the other limit, if its carbon can also become graphite with no barrier, which may be too easy, the precursor alone first goes on depositing at 450 °C in rev-vdW-DF2. Only bare C atoms and chains become graphite, so any other fragments can jam the face, and delay that by over 100 K. ", "rev-vdW-DF2": 0.0, "r²SCAN+rVV10": 0.0, "optB88-vdW": 0.0, "RPBE": 0.0}], "agreement": {"margin": 25.0, "all methods but RPBE": {"on_each_member's_sign": {"agree": 0, "disagree": 0, "too_close_to_tell": 2}, "on_each_pair's_order": {"agree": 0, "disagree": 0, "too_close_to_tell": 1}}, "all methods": {"on_each_member's_sign": {"agree": 0, "disagree": 0, "too_close_to_tell": 2}, "on_each_pair's_order": {"agree": 0, "disagree": 0, "too_close_to_tell": 1}}, "r²SCAN+rVV10 against rev-vdW-DF2": {"on_each_member's_sign": {"agree": 0, "disagree": 0, "too_close_to_tell": 2}, "on_each_pair's_order": {"agree": 0, "disagree": 0, "too_close_to_tell": 1}, "mean_difference": 0.0, "mean_absolute_difference_as_percent_of_the_mean_size": null, "mean_absolute_difference_in_changes_between_members_as_percent_of_their_mean_size": null}, "optB88-vdW against rev-vdW-DF2": {"on_each_member's_sign": {"agree": 0, "disagree": 0, "too_close_to_tell": 2}, "on_each_pair's_order": {"agree": 0, "disagree": 0, "too_close_to_tell": 1}, "mean_difference": 0.0, "mean_absolute_difference_as_percent_of_the_mean_size": null, "mean_absolute_difference_in_changes_between_members_as_percent_of_their_mean_size": null}, "RPBE against rev-vdW-DF2": {"on_each_member's_sign": {"agree": 0, "disagree": 0, "too_close_to_tell": 2}, "on_each_pair's_order": {"agree": 0, "disagree": 0, "too_close_to_tell": 1}, "mean_difference": 0.0, "mean_absolute_difference_as_percent_of_the_mean_size": null, "mean_absolute_difference_in_changes_between_members_as_percent_of_their_mean_size": null}}}]}